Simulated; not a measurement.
{"formula": "LiRa2IO6", "space_group": "Fm-3m", "property": "Bader charges", "method": {"name": "r²SCAN, with Bader's analysis of the density", "program": "our DFT code", "known_error": "In our tests on over 100 crystals, our DFT code's and VASP's mean charges of an element differed by 0.01 e in the median, and by about 0.3 e at most, in perchlorates, where our DFT code's match a calculation with all the electrons."}, "notes": ["A Bader charge is not an oxidation state: in a salt it's usually smaller, and in an alloy it also counts how the atoms share the space.", "Our own script averages the atoms' charges, and gives any maximum of the density on a bond between two like atoms of a non-metal or metalloid to those atoms.", "The values leave out spin–orbit coupling.", "The remaining notes are on the crystal's structure and ground state.", "Nearly all the compounds of Ra from which the hull is built are copies of like elements' compounds, so a missing competing phase is likelier than usual.", "The gap in r²SCAN is typically 20 to 30% too narrow, by our tests."], "values": {"mean_charges_e": {"Li": 0.93, "Ra": 1.65, "I": 3.56, "O": -1.3}, "mean_basin_volumes_Å3": {"Li": 3.7, "Ra": 25.0, "I": 8.3, "O": 14.2}}, "structure": {"cell": {"a": 8.38}, "sites": [["Li", "4a", 0, 0, 0], ["Ra", "8c", 0.25, 0.25, 0.25], ["I", "4b", 0.5, 0.5, 0.5], ["O", "24e", 0.2737, 0, 0]], "relaxed_in": "r²SCAN", "starting_structure": "a guess, made by putting other elements into another crystal's structure, with its cell estimated from like compounds, by learned potentials and a fit to DFT's volumes"}, "ground_state": {"method": "r²SCAN", "program": "our DFT code", "energy_above_hull_meV_per_atom": 0, "magnetic_order": "none"}, "run_times": {"this_property": ["Our DFT code, r²SCAN single point with Bader charges (10 atoms, 7×7×7 k-mesh): 6 s on 4 vCPUs (AMD EPYC)."]}}